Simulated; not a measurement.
{"material": "amorphous Ge₃₇Ga₁₃S₃₇.₅Te₁₂.₅", "family": "chalcogenide glasses", "design": {"Ge": 37, "As": 0, "Sb": 0, "Si": 0, "Ga": 13, "chalcogens": {"S": 75, "Te": 25}}, "nominal_atomic_percent": {"Ge": 37, "Ga": 13, "S": 37.5, "Te": 12.5}, "method": "One small cell of this glass, which a learned potential quenched from the melt. r²SCAN-D3 in the DFT code relaxed the atoms without spin, in a cell whose volume the potential had set, and HSE06 was run on the result. A gap lies between a cell's highest filled and lowest empty levels at Γ. The gap without tail states leaves about four orbitals per hundred atoms out of each band. The formation energy is from the elements' crystals, with no correction. The quench is many orders of magnitude faster than any real melt's, and the glass has no hydrogen or pores, so a deposited film may be denser or lighter. This composition may crystallise or unmix when it is really melted. In tests r²SCAN-D3 lowered the potential's resting cells by 20 to 75 meV/atom, so the potential's structures are approximate.", "check_against_measurements": "None of these values has been checked against measurements.", "atoms_in_the_cell": {"Ga": 10, "Ge": 29, "S": 30, "Te": 10}, "shows_crystalline_order": false, "formation_energy_ev_per_atom": -0.244, "r2scan_gap_ev": 0.566, "r2scan_gap_without_tail_states_ev": 1.496, "hse06_gap_ev": 0.859, "hse06_gap_without_tail_states_ev": 1.873, "relaxation": {"converged": true, "steps": 12, "energy_change_ev": -2.369, "largest_force_left_ev_per_angstrom": 0.059}, "structure_from_the_learned_potential": {"cubic_cell_side_angstrom": 12.69, "positions_angstrom": {"Ga": [[3.597, 4.509, 1.129], [4.079, 10.889, 10.286], [2.176, 8.698, 11.108], [2.64, 8.215, 1.925], [12.03, 9.492, 0.714], [9.883, 10.58, 10.233], [10.299, 0.134, 0.219], [9.94, 7.55, 3.544], [10.16, 4.371, 1.08], [7.55, 5.112, 9.487]], "Ge": [[1.903, 12.196, 12.663], [11.007, 4.923, 9.505], [10.048, 10.047, 6.333], [0.559, 8.164, 5.723], [7.287, 5.087, 6.008], [5.459, 2.041, 6.164], [9.392, 1.825, 3.458], [2.558, 3.592, 8.59], [8.893, 2.363, 7.576], [11.026, 10.984, 4.204], [7.173, 7.595, 5.965], [3.572, 5.967, 9.103], [7.237, 12.599, 10.619], [2.205, 2.3, 11.998], [0.148, 3.136, 9.218], [12.32, 4.211, 4.272], [9.324, 7.048, 11.553], [7.163, 6.564, 0.197], [2.802, 5.396, 5.032], [7.16, 11.091, 4.534], [11.472, 1.94, 4.927], [6.659, 2.191, 2.892], [6.891, 3.071, 12.302], [2.381, 8.722, 7.555], [5.98, 0.529, 8.39], [6.637, 9.521, 8.04], [5.458, 10.07, 0.435], [6.434, 8.726, 3.836], [9.026, 12.076, 3.265]], "S": [[8.155, 8.285, 2.396], [12.345, 11.743, 0.695], [11.024, 5.472, 11.889], [7.982, 11.156, 6.737], [6.06, 5.136, 11.252], [6.138, 4.464, 7.852], [10.223, 9.12, 12.04], [9.372, 4.263, 6.274], [4.467, 8.771, 11.168], [9.131, 3.431, 9.811], [4.032, 7.159, 7.123], [11.032, 5.567, 2.896], [5.013, 2.676, 1.076], [9.552, 7.792, 5.829], [11.62, 9.099, 2.985], [8.522, 11.757, 1.147], [2.348, 4.595, 11.972], [1.03, 7.938, 0.277], [8.735, 7.038, 9.355], [1.535, 7.306, 9.4], [4.769, 11.168, 8.121], [10.652, 2.138, 1.457], [7.62, 10.288, 10.144], [1.766, 10.937, 10.575], [5.111, 12.134, 11.918], [7.898, 4.59, 1.305], [0.138, 1.875, 11.073], [5.999, 3.834, 4.491], [2.021, 7.498, 4.03], [10.031, 0.129, 10.662]], "Te": [[5.202, 0.156, 4.197], [1.912, 3.632, 3.018], [11.522, 1.435, 7.558], [0.346, 12.638, 4.281], [0.321, 5.528, 6.442], [4.014, 1.867, 9.933], [11.539, 9.893, 8.414], [2.811, 2.377, 6.293], [3.231, 10.731, 1.974], [4.765, 6.687, 1.909]]}}, "structure_relaxed_by_dft": {"cubic_cell_side_angstrom": 12.69, "positions_angstrom": {"Ga": [[3.365, 4.497, 1.228], [4.025, 10.872, 10.177], [2.126, 8.571, 11.095], [2.511, 8.266, 2.099], [11.994, 9.464, 0.695], [9.854, 10.687, 10.1], [10.379, 0.168, 0.111], [10.13, 7.355, 3.485], [10.23, 4.36, 0.957], [7.545, 5.129, 9.607]], "Ge": [[1.842, 12.205, 12.495], [11.043, 5.109, 9.425], [10.207, 9.8, 6.1], [0.395, 8.274, 5.857], [7.277, 5.056, 6.055], [5.118, 1.846, 6.236], [9.394, 1.986, 3.466], [2.513, 3.701, 8.603], [8.865, 2.431, 7.709], [11.011, 10.947, 4.006], [7.221, 7.59, 5.925], [3.677, 5.934, 9.148], [7.26, 0.168, 10.773], [2.043, 2.435, 12.242], [0.117, 3.248, 9.339], [12.604, 3.996, 4.191], [9.288, 7.066, 11.659], [7.164, 6.763, 0.408], [2.897, 5.9, 5.042], [7.233, 10.936, 4.425], [11.51, 1.801, 4.931], [6.443, 1.986, 2.918], [6.986, 3.204, 12.497], [2.297, 8.648, 7.633], [5.752, 0.826, 8.549], [6.634, 9.671, 8.069], [5.434, 10.024, 0.282], [6.479, 8.562, 3.645], [9.013, 12.194, 3.192]], "S": [[8.381, 8.144, 2.337], [12.352, 11.692, 0.736], [11.119, 5.532, 11.866], [8.171, 11.042, 6.602], [6.147, 5.072, 11.402], [6.178, 4.432, 7.941], [10.494, 9.075, 11.733], [9.34, 4.254, 6.309], [4.444, 8.745, 11.069], [9.245, 3.552, 9.803], [3.901, 6.962, 6.932], [11.328, 5.443, 2.774], [5.039, 2.794, 1.137], [9.634, 7.564, 5.726], [11.748, 9.024, 2.949], [8.657, 11.723, 1.028], [2.334, 4.723, 11.914], [1.015, 7.907, 0.338], [8.587, 7.144, 9.491], [1.495, 7.192, 9.412], [4.761, 11.384, 8.073], [10.698, 2.132, 1.416], [7.573, 10.56, 10.168], [1.731, 10.802, 10.509], [5.066, 12.116, 11.795], [8.039, 4.75, 1.467], [0.164, 1.859, 11.094], [5.92, 3.472, 4.768], [2.206, 8.156, 4.379], [10.173, 0.184, 10.57]], "Te": [[5.071, 12.588, 4.409], [1.705, 2.946, 2.587], [11.462, 1.527, 7.567], [0.393, 12.372, 4.549], [0.321, 5.574, 6.273], [3.956, 2.089, 10.074], [11.436, 9.732, 8.323], [2.622, 2.582, 6.231], [3.218, 10.74, 1.76], [4.51, 6.575, 2.157]]}}, "run_times": ["a learned potential's quench at 0.5 K/ps in LAMMPS, 4 melts to a run, 4 runs (400 atoms): 5,882 to 5,922 s each on 4 vCPUs (Intel Xeon).", "a learned potential's quench of 6 small cells in LAMMPS (80 atoms): 228 s on 4 vCPUs (Intel Xeon).", "r²SCAN-D3 relaxation, 6 runs (78 to 83 atoms): 117 to 250 s each on 16 vCPUs (AMD EPYC, Intel Xeon).", "r²SCAN-D3 single point, 6 runs (78 to 83 atoms): 11 to 14 s each on 16 vCPUs (AMD EPYC).", "HSE06 single point, 6 runs (78 to 83 atoms): 21 to 36 s each on 16 vCPUs (AMD EPYC)."]}